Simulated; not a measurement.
{"material": "I4/mmm Ca₄P₂O(001) on Pnma Sr₂Si(100)", "family": "junctions of semiconductors and insulators", "design": {"substrate": "Sr2Si", "film": "Ca4P2O", "fit": 1}, "method": "One abrupt interface between two stoichiometric slabs in vacuum, at 0 K, with the film strained to the substrate. Indices are on the axes of each space group's standard setting. Each crystal was relaxed beforehand in r²SCAN+rVV10 in VASP. The learned potential PET-MAD ranked its faces and endings, and with D3 chose the arrangement, and but for magnetic metals and some other magnets set the film's thinning and inner displacements and each slab's far face, which DFT holds as they are. r²SCAN+rVV10 in our DFT code (PAW, 480 eV, dipole correction) relaxed up to 6 Å on each side of the interface, and the same atoms of each slab alone, for up to three pairs of endings. The values are those of the pair with the highest work of separation less the cost of its two cuts, which is the potential's less what the bare slabs gain in DFT. Band edges are those of the unstrained bulk crystals in HSE06, plus any spin–orbit shift from r²SCAN in VASP, lined up by the atoms' potentials in each slab's middle, and followed to the interface along any field there.", "check_against_measurements": {"summary": "The valence offsets were compared with published measurements on 103 pairs, whatever face was measured, and the conduction offsets on 40, many of them derived from measured gaps. They were 0.91 and 0.93 eV off (root mean square). Half of the valence offsets were within 0.38 eV, but 19 missed by over 1 eV, and the worst by 3.9 eV. Sorted afterwards, those with a face that is said to be made neutral by a partly filled plane, or with a warning of a field, did no better than predicting no change, and those with a gap of over 6 eV were about 1.2 eV off. The work and the dipole are unchecked. About a fifth of the library was added after this comparison: most of its magnets, ordered alloys and semimetals, every crystal of over 24 atoms, and those with Pr, Nd or a noble gas.", "properties": {"valence offset": {"bar": "missed, with a mean error in a change of 0.92 eV, against a bar of 0.35 and 1.76 for predicting no change", "least_change_taken_as_resolved": "0.95 eV"}, "conduction offset": {"bar": "missed, with a mean error in a change of 0.70 eV, against a bar of 0.35 and 1.42 for predicting no change", "least_change_taken_as_resolved": "0.95 eV"}}}, "known_limit": "Our DFT code often warns that a k-mesh, which is shifted off Γ, lacks the crystal's symmetry. For 107 bulk crystals with that warning, the HSE06 gaps were within 0.1 eV of VASP's. Its effect on the slabs is untested.", "warnings": ["Nothing tests how far the two crystals would react in time, or whether this interface could be grown. Other faces, endings or oxygen contents can give very different values."], "caution": "Some of these results are doubtful; see the notes after them.", "substrate": {"formula": "Sr2Si", "space_group": "Pnma", "lattice_lengths_A": [8.091, 5.12, 9.56], "face": "(100)", "cells_in_the_ending": 1, "outer_planes_before_relaxing": "Sr, Sr at 1.1 Å, Si₂ at 1.9 Å, Sr at 2.7 Å", "on_the_relaxed_bare_face": "each element's outermost atom lies at a depth of 0.0 Å for Sr and 1.2 Å for Si", "hse06_gap_eV": 0.79, "r2scan_rvv10_gap_without_spin_orbit_coupling_eV": 0.59, "spin_orbit_coupling_included": true, "bare_ionisation_energy_eV": 2.44, "bare_electron_affinity_eV": 1.65}, "film": {"formula": "Ca4P2O", "space_group": "I4/mmm", "lattice_lengths_A": [4.483, 4.483, 15.008], "face": "(001)", "cells_in_the_ending": 1, "outer_planes_before_relaxing": "Ca, P at 0.6 Å, Ca₂O at 2.6 Å", "on_the_relaxed_bare_face": "each element's outermost atom lies at a depth of 0.0 Å for Ca, 0.4 Å for P and 2.5 Å for O", "note": "The lattice lengths are the unstrained crystal's, and the bare levels the strained film's.", "hse06_gap_eV": 2.04, "r2scan_rvv10_gap_without_spin_orbit_coupling_eV": 1.58, "spin_orbit_coupling_included": false, "bare_ionisation_energy_eV": 3.89, "bare_electron_affinity_eV": 1.85}, "fit": "5 cells of Ca₄P₂O(001) on 2 of Sr₂Si(100), with [120] along [001], in 97.9 Å² and 177 atoms; the film is strained by +2.2% and −4.6% in the plane and +0.8% along its normal", "values": {"valence_offset_eV": -1.03, "conduction_offset_eV": 0.21, "work_of_separation_J_per_m2": 1.0, "shortest_distance_across_A": 2.89, "interface_dipole_eV": 0.42, "alignment": "straddling (type I), with the lower conduction edge in Sr₂Si and the higher valence edge in Sr₂Si"}, "standard_errors": {}, "definitions": {"valence_offset_eV": "The film's valence edge less the substrate's.", "conduction_offset_eV": "The film's conduction edge less the substrate's.", "work_of_separation_J_per_m2": "The energy to part the interface into two relaxed slabs, with the film still strained.", "shortest_distance_across_A": "The shortest distance between an atom of the substrate and one of the film.", "interface_dipole_eV": "How far joining raises the film's levels against the substrate's, from where a common vacuum level puts them."}, "search": ["the learned potential PET-MAD, with D3's dispersion, relaxed 32 placings, and has a work of separation of 1.10 J/m² for this one", "Sr₂Si ends, before relaxing and in one cell of its face, in Sr, Sr at 1.1 Å, Si₂ at 1.9 Å, Sr at 2.7 Å", "Ca₄P₂O ends, before relaxing and in one cell of its face, in Ca, P at 0.6 Å, Ca₂O at 2.6 Å"], "other_endings": [], "bonding": "shortest distance across 2.89 Å (P–Sr, the film's atom first); contacts within 1.17 times their covalent radii and 0.7 Å of both atoms' shortest: P–Sr 5.1 per nm² at 2.89–3.45 Å, Ca–Si 3.1 per nm² at 3.21–3.31 Å, Ca–Sr 5.1 per nm² at 3.54–3.77 Å", "structure": {"cell_A": [[0.0, 9.56, 0.0], [-10.241, 0.0, 0.0], [0.0, 0.0, 60.48]], "symbols": "Sr Sr Si Si Sr Sr Sr Sr Si Si Sr Sr Sr Sr Si Si Sr Sr Sr Sr Si Si Sr Sr Sr Sr Si Si Sr Sr Sr Sr Si Si Sr Sr Sr Sr Si Si Sr Sr Sr Sr Si Si Sr Sr Sr Sr Si Si Sr Sr Sr Sr Si Si Sr Sr Sr Sr Si Si Sr Sr Sr Sr Si Si Sr Sr Ca P Ca Ca O P Ca Ca P Ca Ca O P Ca Ca P Ca Ca O P Ca Ca P Ca Ca O P Ca Ca P Ca Ca O P Ca Ca P Ca Ca O P Ca Ca P Ca Ca O P Ca Ca P Ca Ca O P Ca Ca P Ca Ca O P Ca Ca P Ca Ca O P Ca Ca P Ca Ca O P Ca Ca P Ca Ca O P Ca Ca P Ca Ca O P Ca Ca P Ca Ca O P Ca Ca P Ca Ca O P Ca", "substrate_atoms": 72, "positions_from_the_learned_potential_A": [[-3.84, 7.68, 7.46], [-3.84, 3.75, 7.95], [-1.28, 5.83, 8.72], [-3.84, 0.95, 9.15], [-1.28, 8.96, 9.8], [-1.27, 3.1, 10.78], [-3.83, 6.44, 11.13], [-3.84, 0.73, 12.3], [-1.28, 8.58, 13.01], [-3.84, 3.8, 13.06], [-1.28, 5.52, 13.83], [-1.28, 1.68, 14.9], [-3.84, 7.88, 15.21], [-3.84, 4.04, 16.29], [-1.28, 5.76, 17.05], [-3.84, 0.98, 17.11], [-1.28, 8.82, 17.87], [-1.28, 3.1, 18.95], [-3.84, 6.46, 19.26], [-3.84, 0.74, 20.33], [-1.28, 8.58, 21.1], [-3.84, 3.8, 21.15], [-1.28, 5.52, 21.92], [-1.28, 1.68, 22.99], [-3.84, 7.88, 23.3], [-3.84, 4.04, 24.38], [-1.28, 5.76, 25.14], [-3.84, 0.98, 25.2], [-1.37, 8.89, 26.23], [-1.51, 3.14, 27.12], [-4.18, 6.43, 27.38], [-4.23, 0.45, 29.84], [-1.2, 8.95, 29.4], [-3.86, 3.63, 29.32], [-2.0, 5.96, 30.2], [-1.16, 2.27, 30.6], [-8.96, 7.68, 7.46], [-8.96, 3.75, 7.95], [-6.4, 5.83, 8.72], [-8.96, 0.95, 9.15], [-6.4, 8.96, 9.8], [-6.39, 3.1, 10.78], [-8.95, 6.44, 11.13], [-8.96, 0.73, 12.3], [-6.4, 8.58, 13.01], [-8.96, 3.8, 13.06], [-6.4, 5.52, 13.83], [-6.4, 1.68, 14.9], [-8.96, 7.88, 15.21], [-8.96, 4.04, 16.29], [-6.4, 5.76, 17.05], [-8.96, 0.98, 17.11], [-6.4, 8.82, 17.87], [-6.4, 3.1, 18.95], [-8.96, 6.46, 19.26], [-8.96, 0.74, 20.33], [-6.4, 8.58, 21.1], [-8.96, 3.8, 21.15], [-6.4, 5.52, 21.92], [-6.4, 1.68, 22.99], [-8.96, 7.88, 23.3], [-8.96, 4.04, 24.38], [-6.4, 5.76, 25.14], [-8.96, 0.98, 25.2], [-6.38, 8.83, 25.99], [-5.97, 2.88, 26.95], [-8.91, 6.34, 27.23], [-8.78, 0.98, 28.42], [-6.46, 8.13, 29.08], [-9.39, 4.2, 29.49], [-8.95, 7.56, 30.56], [-6.49, 4.81, 30.24], [-7.59, 1.34, 53.02], [-4.51, 0.38, 52.57], [-6.56, 8.98, 50.47], [-5.54, 2.29, 50.5], [-7.59, 1.33, 50.53], [-4.51, 0.38, 48.41], [-1.44, 8.98, 47.85], [-4.51, 0.38, 45.53], [-7.58, 1.34, 44.97], [-5.54, 2.29, 42.91], [-6.56, 8.98, 42.91], [-4.51, 0.38, 42.91], [-7.59, 1.34, 40.84], [-4.51, 0.38, 40.28], [-7.59, 1.33, 37.97], [-4.51, 0.38, 37.4], [-6.58, 8.98, 35.42], [-5.53, 2.29, 35.35], [-7.57, 1.34, 35.27], [-4.47, 0.45, 33.16], [-1.46, 8.93, 32.75], [-3.49, 3.25, 53.02], [-0.42, 2.29, 52.57], [-2.46, 1.33, 50.47], [-1.44, 4.2, 50.5], [-3.49, 3.25, 50.53], [-0.42, 2.29, 48.41], [-7.59, 1.33, 47.85], [-0.42, 2.29, 45.53], [-3.49, 3.25, 44.97], [-1.44, 4.2, 42.91], [-2.46, 1.34, 42.91], [-0.42, 2.29, 42.91], [-3.49, 3.25, 40.84], [-0.42, 2.29, 40.28], [-3.49, 3.25, 37.97], [-0.42, 2.29, 37.4], [-2.46, 1.35, 35.27], [-1.46, 4.2, 35.29], [-3.51, 3.26, 35.29], [-0.34, 2.21, 33.39], [-7.61, 1.33, 32.78], [-5.54, 7.07, 53.02], [-2.47, 6.11, 52.57], [-4.51, 5.16, 50.47], [-3.49, 8.03, 50.5], [-5.54, 7.07, 50.53], [-2.47, 6.12, 48.41], [-9.63, 5.16, 47.85], [-2.47, 6.11, 45.53], [-5.54, 7.07, 44.97], [-3.49, 8.03, 42.91], [-4.51, 5.16, 42.91], [-2.47, 6.12, 42.91], [-5.54, 7.07, 40.84], [-2.47, 6.11, 40.28], [-5.54, 7.07, 37.97], [-2.46, 6.11, 37.4], [-4.51, 5.19, 35.36], [-3.48, 8.04, 35.34], [-5.53, 7.1, 35.23], [-2.47, 6.12, 33.22], [-9.51, 4.83, 32.78], [-1.45, 8.98, 53.02], [-8.61, 8.02, 52.57], [-0.42, 7.07, 50.47], [-9.63, 0.38, 50.5], [-1.44, 8.98, 50.53], [-8.61, 8.03, 48.41], [-5.54, 7.07, 47.85], [-8.61, 8.03, 45.53], [-1.44, 8.98, 44.97], [-9.63, 0.38, 42.91], [-0.42, 7.07, 42.91], [-8.61, 8.03, 42.91], [-1.44, 8.98, 40.84], [-8.61, 8.03, 40.28], [-1.44, 8.98, 37.97], [-8.61, 8.03, 37.4], [-0.41, 7.04, 35.3], [-9.64, 0.36, 35.38], [-1.45, 8.97, 35.29], [-8.57, 8.04, 33.37], [-5.52, 7.31, 32.73], [-9.64, 5.16, 53.02], [-6.56, 4.2, 52.57], [-8.61, 3.25, 50.47], [-7.59, 6.11, 50.5], [-9.63, 5.16, 50.53], [-6.56, 4.2, 48.41], [-3.49, 3.25, 47.85], [-6.56, 4.2, 45.53], [-9.63, 5.16, 44.97], [-7.59, 6.12, 42.91], [-8.61, 3.25, 42.91], [-6.56, 4.2, 42.91], [-9.63, 5.16, 40.84], [-6.56, 4.2, 40.28], [-9.63, 5.16, 37.97], [-6.56, 4.2, 37.4], [-8.62, 3.22, 35.47], [-7.58, 6.11, 35.31], [-9.63, 5.13, 35.27], [-6.58, 4.22, 33.27], [-3.83, 3.39, 32.68]], "relaxed_positions_A": [[-3.84, 7.68, 7.46], [-3.84, 3.75, 7.95], [-1.28, 5.83, 8.72], [-3.84, 0.95, 9.15], [-1.28, 8.96, 9.8], [-1.27, 3.1, 10.78], [-3.83, 6.44, 11.13], [-3.84, 0.73, 12.3], [-1.28, 8.58, 13.01], [-3.84, 3.8, 13.06], [-1.28, 5.52, 13.83], [-1.28, 1.68, 14.9], [-3.84, 7.88, 15.21], [-3.84, 4.04, 16.29], [-1.28, 5.76, 17.05], [-3.84, 0.98, 17.11], [-1.28, 8.82, 17.87], [-1.28, 3.1, 18.95], [-3.84, 6.46, 19.26], [-3.84, 0.74, 20.33], [-1.28, 8.58, 21.1], [-3.84, 3.8, 21.15], [-1.28, 5.52, 21.92], [-1.28, 1.68, 22.99], [-3.84, 7.88, 23.3], [-3.84, 4.04, 24.38], [-1.28, 5.76, 25.14], [-3.84, 0.98, 25.2], [-1.36, 8.86, 26.22], [-1.5, 3.09, 27.09], [-4.16, 6.42, 27.38], [-4.23, 0.44, 29.75], [-1.2, 8.95, 29.42], [-3.86, 3.61, 29.34], [-1.99, 5.94, 30.2], [-1.16, 2.26, 30.62], [-8.96, 7.68, 7.46], [-8.96, 3.75, 7.95], [-6.4, 5.83, 8.72], [-8.96, 0.95, 9.15], [-6.4, 8.96, 9.8], [-6.39, 3.1, 10.78], [-8.95, 6.44, 11.13], [-8.96, 0.73, 12.3], [-6.4, 8.58, 13.01], [-8.96, 3.8, 13.06], [-6.4, 5.52, 13.83], [-6.4, 1.68, 14.9], [-8.96, 7.88, 15.21], [-8.96, 4.04, 16.29], [-6.4, 5.76, 17.05], [-8.96, 0.98, 17.11], [-6.4, 8.82, 17.87], [-6.4, 3.1, 18.95], [-8.96, 6.46, 19.26], [-8.96, 0.74, 20.33], [-6.4, 8.58, 21.1], [-8.96, 3.8, 21.15], [-6.4, 5.52, 21.92], [-6.4, 1.68, 22.99], [-8.96, 7.88, 23.3], [-8.96, 4.04, 24.38], [-6.4, 5.76, 25.14], [-8.96, 0.98, 25.2], [-6.38, 8.81, 26.0], [-5.98, 2.9, 26.91], [-8.92, 6.34, 27.23], [-8.76, 0.97, 28.47], [-6.45, 8.04, 29.1], [-9.43, 4.23, 29.54], [-8.97, 7.53, 30.58], [-6.51, 4.82, 30.22], [-7.6, 1.34, 53.04], [-4.52, 0.38, 52.59], [-6.57, 8.98, 50.5], [-5.54, 2.29, 50.52], [-7.59, 1.33, 50.55], [-4.52, 0.38, 48.43], [-1.45, 8.98, 47.87], [-4.52, 0.38, 45.55], [-7.59, 1.33, 44.99], [-5.54, 2.29, 42.93], [-6.57, 8.98, 42.93], [-4.52, 0.38, 42.93], [-7.59, 1.34, 40.86], [-4.52, 0.38, 40.3], [-7.59, 1.33, 37.99], [-4.52, 0.38, 37.43], [-6.58, 8.99, 35.42], [-5.53, 2.29, 35.37], [-7.57, 1.34, 35.31], [-4.47, 0.47, 33.2], [-1.49, 8.93, 32.72], [-3.5, 3.25, 53.04], [-0.42, 2.29, 52.59], [-2.47, 1.33, 50.5], [-1.45, 4.2, 50.52], [-3.5, 3.24, 50.55], [-0.42, 2.29, 48.43], [-7.59, 1.33, 47.87], [-0.42, 2.29, 45.55], [-3.49, 3.25, 44.99], [-1.45, 4.2, 42.93], [-2.47, 1.33, 42.93], [-0.42, 2.29, 42.93], [-3.49, 3.25, 40.86], [-0.42, 2.29, 40.3], [-3.49, 3.25, 37.99], [-0.42, 2.29, 37.43], [-2.47, 1.36, 35.27], [-1.47, 4.2, 35.32], [-3.51, 3.26, 35.49], [-0.35, 2.21, 33.42], [-7.61, 1.34, 32.78], [-5.55, 7.07, 53.04], [-2.47, 6.11, 52.59], [-4.52, 5.16, 50.5], [-3.49, 8.03, 50.52], [-5.54, 7.07, 50.55], [-2.47, 6.12, 48.43], [-9.64, 5.16, 47.87], [-2.47, 6.11, 45.55], [-5.54, 7.07, 44.99], [-3.5, 8.03, 42.93], [-4.52, 5.16, 42.93], [-2.47, 6.12, 42.93], [-5.54, 7.07, 40.86], [-2.47, 6.11, 40.3], [-5.54, 7.07, 37.99], [-2.47, 6.11, 37.43], [-4.51, 5.18, 35.33], [-3.49, 8.04, 35.36], [-5.53, 7.1, 35.27], [-2.49, 6.11, 33.24], [-9.51, 4.8, 32.77], [-1.45, 8.98, 53.04], [-8.62, 8.02, 52.59], [-0.42, 7.07, 50.5], [-9.64, 0.38, 50.52], [-1.45, 8.98, 50.55], [-8.62, 8.03, 48.43], [-5.54, 7.07, 47.87], [-8.62, 8.03, 45.55], [-1.45, 8.98, 44.99], [-9.64, 0.38, 42.93], [-0.42, 7.07, 42.93], [-8.61, 8.03, 42.93], [-1.45, 8.98, 40.86], [-8.62, 8.03, 40.3], [-1.45, 8.98, 37.99], [-8.61, 8.03, 37.43], [-0.42, 7.05, 35.29], [-9.64, 0.35, 35.39], [-1.45, 8.97, 35.35], [-8.57, 8.05, 33.4], [-5.53, 7.35, 32.69], [-9.64, 5.16, 53.04], [-6.57, 4.2, 52.59], [-8.61, 3.25, 50.5], [-7.59, 6.11, 50.52], [-9.64, 5.16, 50.55], [-6.57, 4.2, 48.43], [-3.5, 3.25, 47.87], [-6.57, 4.2, 45.55], [-9.64, 5.16, 44.99], [-7.59, 6.11, 42.93], [-8.61, 3.25, 42.93], [-6.57, 4.2, 42.93], [-9.64, 5.16, 40.86], [-6.57, 4.2, 40.3], [-9.64, 5.16, 37.99], [-6.57, 4.2, 37.43], [-8.62, 3.22, 35.48], [-7.58, 6.11, 35.31], [-9.63, 5.13, 35.3], [-6.59, 4.21, 33.29], [-3.91, 3.39, 32.54]], "largest_force_eV_per_A": 0.062}, "notes_on_the_results": {"warnings": ["The joined cell has rearranged, moving an atom of Sr in Sr₂Si by 3.3 Å, and another search could end elsewhere."]}, "run_times": ["structure search with the learned potential PET-MAD and D3 (177 atoms): 326 s on 16 vCPUs (AMD EPYC).", "r²SCAN+rVV10 potentials and edges of a bulk crystal in our DFT code, 2 runs (7 to 12 atoms): 5 to 6 s each on 16 vCPUs (AMD EPYC).", "HSE06 band edges of a bulk crystal in our DFT code, 2 runs (7 to 12 atoms): 6 to 10 s each on 16 vCPUs (AMD EPYC).", "r²SCAN+rVV10 relaxation of a slab in our DFT code, 3 runs (72 to 177 atoms): 146 to 1,034 s each on 16 vCPUs (Intel Xeon).", "r²SCAN+rVV10 single point of a slab in our DFT code, 3 runs (72 to 177 atoms): 51 to 286 s each on 16 vCPUs (Intel Xeon)."]}